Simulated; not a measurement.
{"material": "Pm-3m YbIn(100) on Pnna GeAsSe(001)", "family": "metals on semiconductors and insulators", "design": {"substrate": "GeAsSe", "film": "YbIn", "fit": 1}, "method": "One abrupt interface between two stoichiometric slabs in vacuum, at 0 K, with the film strained to the substrate. Indices are on the axes of each space group's standard setting. Each crystal was relaxed beforehand in r²SCAN+rVV10 in VASP. The learned potential PET-MAD ranked its faces and endings, and with D3 chose the arrangement, and but for magnetic metals and some other magnets set the film's thinning and inner displacements and each slab's far face, which DFT holds as they are. r²SCAN+rVV10 in our DFT code (PAW, 480 eV, dipole correction) relaxed up to 6 Å on each side of the interface, and the same atoms of each slab alone, for up to three pairs of endings. The values are those of the pair with the highest work of separation less the cost of its two cuts, which is the potential's less what the bare slabs gain in DFT. Band edges are those of the unstrained bulk crystals in HSE06, plus any spin–orbit shift from r²SCAN in VASP, lined up by the atoms' potentials in each slab's middle, and followed to the interface along any field there.", "check_against_measurements": {"summary": "The barriers were compared with published measurements on 249 pairs, whatever face was measured and with a pair's two barriers related by its measured gap, and were 0.45 eV off for electrons and 0.53 for holes (root mean square), with the largest misses on wide gaps. Their differences between two substrates under one metal beat predicting none, though for electrons only narrowly without the gaps of over 5 eV, but those between two metals on one substrate didn't: they were 0.44 eV off against 0.38, though 70% of those measured at 0.2 eV or more had the right sign. The works were compared with those of 62 pairs, mostly from liquid drops on ceramics or glass and then raised by 28% (the median by which the solid metals' calculated surface energies exceed their liquids' measured surface tensions), and were 0.76 J/m² too high on average, most of all on nitrides, SiC and diamond, and their differences were worse than predicting none (1.04 against 0.54 J/m²). The dipole is unchecked. Where two metals' barriers were calculated to differ by 0.65 eV or more, the measured difference was typically a third of that, so a ranking of metals is the calculation's, and may not hold in real contacts. The 25 electron barriers that were calculated at 0.6 eV or less, with 1.5 eV or more for holes, were 0.5 eV too low on average. About a fifth of the library was added after this comparison: most of its magnets, ordered alloys and semimetals, every crystal of over 24 atoms, and those with Pr, Nd or a noble gas. Eleven electron barriers with those metals, seven of them Cr's, were then 0.77 eV off, or 0.43 without Cr on BN, which was 2.2 eV too low. Three more were stopped unfinished.", "properties": {"electron barrier": {"bar": "missed, with an error in a change of substrate of 0.63 eV, against a bar of 0.40 and 1.31 for predicting no change", "least_change_taken_as_resolved": "0.65 eV"}, "hole barrier": {"bar": "missed, with an error in a change of substrate of 0.80 eV, against a bar of 0.40 and 1.71 for predicting no change", "least_change_taken_as_resolved": "0.8 eV"}}, "failed": {"a barrier's change between two metals on one substrate": "an error of 0.44 eV, against a bar of 0.40 and 0.38 for predicting no change", "work of separation": "an error in a change of 1.04 J/m², against a bar of 0.45 and 0.54 for predicting no change"}}, "known_limit": "Against measurements of liquid metals on crystals with a gap, this method's works of separation did worse than predicting no change. They are those of ideal, clean faces, and can be many times the measured ones, above all on diamond, SiC and nitrides.", "warnings": ["Nothing tests how far the two crystals would react in time, or whether this interface could be grown. Other faces, endings or oxygen contents can give very different values."], "caution": "Some of these results are doubtful; see the notes after them.", "substrate": {"formula": "GeAsSe", "space_group": "Pnna", "lattice_lengths_A": [5.091, 10.189, 11.843], "face": "(001)", "cells_in_the_ending": 1, "outer_planes_before_relaxing": "As₂Se₂, Ge₃ at 1.6 Å, Ge at 1.8 Å", "on_the_relaxed_bare_face": "each element's outermost atom lies at a depth of 0.0 Å for Se, 0.3 Å for As and 1.5 Å for Ge", "hse06_gap_eV": 2.28, "r2scan_rvv10_gap_without_spin_orbit_coupling_eV": 1.83, "spin_orbit_coupling_included": true, "bare_ionisation_energy_eV": 6.04, "bare_electron_affinity_eV": 3.76}, "film": {"formula": "YbIn", "space_group": "Pm-3m", "lattice_lengths_A": [3.741, 3.741, 3.741], "face": "(100)", "cells_in_the_ending": 1, "outer_planes_before_relaxing": "Yb, In at 1.9 Å", "on_the_relaxed_bare_face": "each element's outermost atom lies at a depth of 0.0 Å for Yb and 1.9 Å for In", "note": "The lattice lengths are the unstrained crystal's, and the bare levels the strained film's.", "bare_work_function_eV": 3.17}, "fit": "4 cells of YbIn(100) on 1 of GeAsSe(001), with [011] along [100], in 51.9 Å² and 80 atoms; the film is strained by −3.7% and −3.8% in the plane and +6.2% along its normal", "values": {"electron_barrier_eV": 1.43, "hole_barrier_eV": 0.85, "work_of_separation_J_per_m2": 2.27, "shortest_distance_across_A": 2.65, "interface_dipole_eV": -2.02}, "standard_errors": {}, "definitions": {"electron_barrier_eV": "The substrate's conduction edge less the Fermi level.", "hole_barrier_eV": "The Fermi level less the substrate's valence edge.", "work_of_separation_J_per_m2": "The energy to part the interface into two relaxed slabs, with the film still strained.", "shortest_distance_across_A": "The shortest distance between an atom of the substrate and one of the film.", "interface_dipole_eV": "How far joining raises the film's levels against the substrate's, from where a common vacuum level puts them."}, "search": ["the learned potential PET-MAD, with D3's dispersion, relaxed 32 placings of 2 pairs of endings, and has a work of separation of 2.03 J/m² for this one", "GeAsSe ends, before relaxing and in one cell of its face, in As₂Se₂, Ge₃ at 1.6 Å, Ge at 1.8 Å", "YbIn ends, before relaxing and in one cell of its face, in Yb, In at 1.9 Å", "the potential has no spin, and was given Ca in place of Yb"], "other_endings": ["in the same DFT with YbIn ending in In, Yb at 1.9 Å, which ranks 1.75 J/m² behind: electron barrier 0.48 eV, hole barrier 1.80 eV, dipole −0.22 eV and work of separation 0.53 J/m², with a bare work function of 4.03 eV for YbIn and In–Se nearest across (its joined cell's furthest atom, of Se, moved 0.14 Å)"], "bonding": "shortest distance across 2.65 Å (Yb–Se, the film's atom first); contacts within 1.17 times their covalent radii and 0.7 Å of both atoms' shortest: Yb–Se 15.4 per nm² at 2.65–2.87 Å, Yb–As 11.6 per nm² at 2.87–3.34 Å, Yb–Ge 3.9 per nm² at 3.02–3.20 Å, In–Se 3.9 per nm² at 3.03 Å", "structure": {"cell_A": [[5.091, 0.0, 0.0], [0.0, 10.189, 0.0], [0.0, 0.0, 51.2]], "symbols": "Se Se As As Ge Ge Ge Ge As As Se Se Se Se As As Ge Ge Ge Ge As As Se Se Se Se As As Ge Ge Ge Ge As As Se Se Se Se As As Ge Ge Ge Ge As As Se Se In Yb In Yb In Yb In Yb In Yb In Yb In Yb In Yb In Yb In Yb In Yb In Yb In Yb In Yb In Yb In Yb", "substrate_atoms": 48, "positions_from_the_learned_potential_A": [[4.74, 1.58, 6.75], [2.9, 8.61, 6.74], [0.4, 5.96, 7.02], [2.15, 4.23, 7.02], [3.82, 10.19, 8.23], [1.52, 7.64, 8.42], [1.03, 2.56, 8.42], [3.82, 5.1, 8.62], [0.41, 9.31, 9.83], [2.15, 0.88, 9.82], [4.72, 3.49, 10.1], [2.92, 6.7, 10.1], [0.36, 6.69, 12.72], [2.18, 3.5, 12.72], [4.69, 0.87, 12.96], [2.95, 9.32, 12.96], [1.27, 5.09, 14.21], [3.6, 2.55, 14.38], [4.04, 7.64, 14.38], [1.27, 0.0, 14.56], [4.69, 4.22, 15.81], [2.95, 5.97, 15.81], [0.36, 8.6, 16.05], [2.18, 1.59, 16.05], [4.73, 1.59, 18.64], [2.91, 8.6, 18.64], [0.4, 5.97, 18.88], [2.15, 4.22, 18.88], [3.82, 0.0, 20.13], [1.5, 7.64, 20.31], [1.05, 2.55, 20.31], [3.82, 5.09, 20.48], [0.4, 9.32, 21.73], [2.15, 0.87, 21.73], [4.73, 3.5, 21.97], [2.91, 6.69, 21.97], [0.34, 6.73, 24.7], [2.37, 3.75, 24.31], [4.86, 0.85, 24.84], [3.01, 9.42, 25.23], [1.31, 5.0, 25.95], [3.26, 2.27, 25.97], [4.19, 7.67, 26.49], [1.46, 0.63, 26.75], [4.7, 3.9, 27.38], [3.02, 5.67, 27.65], [0.61, 7.91, 28.5], [3.37, 0.5, 29.16], [0.84, 8.05, 44.46], [3.38, 8.05, 42.42], [0.84, 8.05, 40.38], [3.38, 8.05, 38.28], [0.84, 8.05, 36.3], [3.37, 8.06, 34.21], [0.79, 7.99, 32.18], [3.27, 7.96, 29.92], [0.84, 2.95, 44.46], [3.38, 2.96, 42.42], [0.84, 2.96, 40.38], [3.38, 2.96, 38.28], [0.84, 2.96, 36.3], [3.38, 2.98, 34.17], [0.81, 2.89, 32.03], [3.37, 3.12, 29.97], [3.38, 0.41, 44.46], [0.84, 0.41, 42.42], [3.38, 0.41, 40.38], [0.84, 0.41, 38.28], [3.38, 0.41, 36.3], [0.85, 0.42, 34.18], [3.41, 0.46, 32.14], [0.83, 0.33, 29.9], [3.38, 5.5, 44.46], [0.84, 5.5, 42.42], [3.38, 5.5, 40.38], [0.84, 5.5, 38.28], [3.38, 5.5, 36.3], [0.84, 5.46, 34.19], [3.41, 5.57, 32.08], [0.82, 5.45, 29.93]], "relaxed_positions_A": [[4.74, 1.58, 6.75], [2.9, 8.61, 6.74], [0.4, 5.96, 7.02], [2.15, 4.23, 7.02], [3.82, 10.19, 8.23], [1.52, 7.64, 8.42], [1.03, 2.56, 8.42], [3.82, 5.1, 8.62], [0.41, 9.31, 9.83], [2.15, 0.88, 9.82], [4.72, 3.49, 10.1], [2.92, 6.7, 10.1], [0.36, 6.69, 12.72], [2.18, 3.5, 12.72], [4.69, 0.87, 12.96], [2.95, 9.32, 12.96], [1.27, 5.09, 14.21], [3.6, 2.55, 14.38], [4.04, 7.64, 14.38], [1.27, 0.0, 14.56], [4.69, 4.22, 15.81], [2.95, 5.97, 15.81], [0.36, 8.6, 16.05], [2.18, 1.59, 16.05], [4.73, 1.59, 18.64], [2.91, 8.6, 18.64], [0.4, 5.97, 18.88], [2.15, 4.22, 18.88], [3.82, 0.0, 20.13], [1.5, 7.64, 20.31], [1.05, 2.55, 20.31], [3.82, 5.09, 20.48], [0.4, 9.32, 21.73], [2.15, 0.87, 21.73], [4.73, 3.5, 21.97], [2.91, 6.69, 21.97], [0.32, 6.95, 25.15], [2.34, 4.0, 24.46], [4.76, 0.9, 24.6], [2.91, 9.41, 24.88], [1.29, 5.08, 26.26], [3.17, 2.24, 25.84], [3.89, 8.0, 26.66], [1.36, 0.52, 26.48], [4.72, 3.6, 27.44], [3.1, 5.28, 28.07], [0.97, 7.84, 28.91], [3.52, 0.42, 28.92], [0.94, 7.94, 44.04], [3.48, 7.94, 42.0], [0.93, 7.94, 39.97], [3.48, 7.94, 37.87], [0.94, 7.94, 35.89], [3.5, 7.96, 33.89], [0.97, 7.95, 31.94], [3.52, 7.83, 29.66], [0.94, 2.84, 44.04], [3.48, 2.85, 42.0], [0.93, 2.85, 39.97], [3.48, 2.85, 37.87], [0.94, 2.85, 35.89], [3.48, 2.84, 33.88], [0.94, 2.77, 31.89], [3.47, 2.97, 30.01], [3.48, 0.3, 44.04], [0.94, 0.3, 42.0], [3.48, 0.3, 39.97], [0.94, 0.3, 37.87], [3.48, 0.3, 35.89], [0.94, 0.29, 33.87], [3.49, 0.25, 31.94], [0.97, 0.37, 29.65], [3.48, 5.39, 44.04], [0.94, 5.39, 42.0], [3.48, 5.39, 39.97], [0.94, 5.39, 37.87], [3.48, 5.39, 35.89], [0.92, 5.38, 33.88], [3.45, 5.47, 31.97], [0.85, 5.21, 29.84]], "largest_force_eV_per_A": 0.043}, "notes_on_the_results": {"warnings": ["The joined cell has rearranged, moving an atom of Se in GeAsSe by 2.1 Å, and another search could end elsewhere.", "The crystals have begun to react or mix, and the values include that. These atoms have lost at least half of their shortest bonds to their own crystal, and are bonded to the other: 2 Ge of GeAsSe (from Se to Yb) and 2 Se of GeAsSe (from Ge to Yb)."]}, "run_times": ["structure search with the learned potential PET-MAD and D3 (80 atoms): 132 s on 16 vCPUs (Intel Xeon).", "r²SCAN+rVV10 potentials and edges of a bulk crystal in our DFT code (24 atoms): 32 s on 16 vCPUs (Intel Xeon).", "HSE06 band edges of a bulk crystal in our DFT code (24 atoms): 33 s on 60 vCPUs (Intel Xeon).", "r²SCAN+rVV10 relaxation of a slab in our DFT code, 5 runs (32 to 80 atoms): 337 to 4,300 s each on 16 vCPUs (Intel Xeon).", "r²SCAN+rVV10 single point of a slab in our DFT code, 4 runs (32 to 80 atoms): 242 to 3,446 s each on 16 vCPUs (Intel Xeon).", "r²SCAN+rVV10 relaxation of a slab in our DFT code (48 atoms): 66 s on 16 vCPUs (Intel Xeon).", "r²SCAN+rVV10 single point of a slab in our DFT code (48 atoms): 93 s on 16 vCPUs (Intel Xeon)."]}